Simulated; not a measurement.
{"material": "R-3m PdCoO₂(01-12) on I4/mmm CaO₂(001)", "family": "metals on semiconductors and insulators", "design": {"substrate": "CaO2", "film": "PdCoO2", "fit": 1}, "method": "One abrupt interface between two stoichiometric slabs in vacuum, at 0 K, with the film strained to the substrate. Indices are on the axes of each space group's standard setting. Each crystal was relaxed beforehand in r²SCAN+rVV10 in VASP. The learned potential PET-MAD ranked its faces and endings, and with D3 chose the arrangement, and but for magnetic metals and some other magnets set the film's thinning and inner displacements and each slab's far face, which DFT holds as they are. r²SCAN+rVV10 in our DFT code (PAW, 480 eV, dipole correction) relaxed up to 6 Å on each side of the interface, and the same atoms of each slab alone, for up to three pairs of endings. The values are those of the pair with the highest work of separation less the cost of its two cuts, which is the potential's less what the bare slabs gain in DFT. Band edges are those of the unstrained bulk crystals in HSE06, plus any spin–orbit shift from r²SCAN in VASP, lined up by the atoms' potentials in each slab's middle, and followed to the interface along any field there.", "check_against_measurements": {"summary": "The barriers were compared with published measurements on 249 pairs, whatever face was measured and with a pair's two barriers related by its measured gap, and were 0.45 eV off for electrons and 0.53 for holes (root mean square), with the largest misses on wide gaps. Their differences between two substrates under one metal beat predicting none, though for electrons only narrowly without the gaps of over 5 eV, but those between two metals on one substrate didn't: they were 0.44 eV off against 0.38, though 70% of those measured at 0.2 eV or more had the right sign. The works were compared with those of 62 pairs, mostly from liquid drops on ceramics or glass and then raised by 28% (the median by which the solid metals' calculated surface energies exceed their liquids' measured surface tensions), and were 0.76 J/m² too high on average, most of all on nitrides, SiC and diamond, and their differences were worse than predicting none (1.04 against 0.54 J/m²). The dipole is unchecked. Where two metals' barriers were calculated to differ by 0.65 eV or more, the measured difference was typically a third of that, so a ranking of metals is the calculation's, and may not hold in real contacts. The 25 electron barriers that were calculated at 0.6 eV or less, with 1.5 eV or more for holes, were 0.5 eV too low on average. About a fifth of the library was added after this comparison: most of its magnets, ordered alloys and semimetals, every crystal of over 24 atoms, and those with Pr, Nd or a noble gas. Eleven electron barriers with those metals, seven of them Cr's, were then 0.77 eV off, or 0.43 without Cr on BN, which was 2.2 eV too low. Three more were stopped unfinished.", "properties": {"electron barrier": {"bar": "missed, with an error in a change of substrate of 0.63 eV, against a bar of 0.40 and 1.31 for predicting no change", "least_change_taken_as_resolved": "0.65 eV"}, "hole barrier": {"bar": "missed, with an error in a change of substrate of 0.80 eV, against a bar of 0.40 and 1.71 for predicting no change", "least_change_taken_as_resolved": "0.8 eV"}}, "failed": {"a barrier's change between two metals on one substrate": "an error of 0.44 eV, against a bar of 0.40 and 0.38 for predicting no change", "work of separation": "an error in a change of 1.04 J/m², against a bar of 0.45 and 0.54 for predicting no change"}}, "warnings": ["Nothing tests how far the two crystals would react in time, or whether this interface could be grown. Other faces, endings or oxygen contents can give very different values."], "caution": "Some of these results are doubtful; see the notes after them.", "substrate": {"formula": "CaO2", "space_group": "I4/mmm", "lattice_lengths_A": [3.273, 3.273, 6.634], "face": "(001)", "cells_in_the_ending": 1, "outer_planes_before_relaxing": "O, Ca at 0.8 Å, O at 1.5 Å", "on_the_relaxed_bare_face": "each element's outermost atom lies at a depth of 0.0 Å for O and 0.8 Å for Ca", "hse06_gap_eV": 5.11, "r2scan_rvv10_gap_without_spin_orbit_coupling_eV": 3.51, "spin_orbit_coupling_included": false, "bare_ionisation_energy_eV": 6.44, "bare_electron_affinity_eV": 1.34}, "film": {"formula": "PdCoO2", "space_group": "R-3m", "lattice_lengths_A": [2.817, 2.817, 17.74], "face": "(01-12)", "cells_in_the_ending": 1, "outer_planes_before_relaxing": "O, PdCo at 0.5 Å, O at 1.1 Å, O at 2.4 Å", "on_the_relaxed_bare_face": "each element's outermost atom lies at a depth of 0.0 Å for O, 0.6 Å for Co and 0.6 Å for Pd", "note": "The lattice lengths are the unstrained crystal's, and the bare levels the strained film's.", "bare_work_function_eV": 5.1}, "fit": "5 cells of PdCoO₂(01-12) on 8 of CaO₂(001), with [20-2-1] along [100], in 85.7 Å² and 244 atoms; the film is strained by +3.9% and −4.5% in the plane and +1.0% along its normal", "values": {"electron_barrier_eV": 2.88, "hole_barrier_eV": 2.23, "work_of_separation_J_per_m2": 0.86, "shortest_distance_across_A": 1.94, "interface_dipole_eV": 0.89}, "standard_errors": {}, "definitions": {"electron_barrier_eV": "The substrate's conduction edge less the Fermi level.", "hole_barrier_eV": "The Fermi level less the substrate's valence edge.", "work_of_separation_J_per_m2": "The energy to part the interface into two relaxed slabs, with the film still strained.", "shortest_distance_across_A": "The shortest distance between an atom of the substrate and one of the film.", "interface_dipole_eV": "How far joining raises the film's levels against the substrate's, from where a common vacuum level puts them."}, "search": ["the learned potential PET-MAD, with D3's dispersion, relaxed 32 placings, and has a work of separation of 0.83 J/m² for this one", "CaO₂ ends, before relaxing and in one cell of its face, in O, Ca at 0.8 Å, O at 1.5 Å", "PdCoO₂ ends, before relaxing and in one cell of its face, in O, PdCo at 0.5 Å, O at 1.1 Å, O at 2.4 Å"], "other_endings": [], "bonding": "shortest distance across 1.94 Å (Co–O, the film's atom first); contacts within 1.17 times their covalent radii and 0.7 Å of both atoms' shortest: Co–O 2.3 per nm² at 1.94–1.96 Å, O–Ca 4.7 per nm² at 2.35–2.56 Å, Pd–Ca 2.3 per nm² at 2.91–3.08 Å, Co–Ca 1.2 per nm² at 3.42 Å", "structure": {"cell_A": [[6.546, 0.0, 0.0], [0.0, 13.092, 0.0], [0.0, 0.0, 44.8]], "symbols": "O Ca O O Ca O O Ca O O Ca O O Ca O O Ca O O Ca O O Ca O O Ca O O Ca O O Ca O O Ca O O Ca O O Ca O O Ca O O Ca O O Ca O O Ca O O Ca O O Ca O O Ca O O Ca O O Ca O O Ca O O Ca O O Ca O O Ca O O Ca O O Ca O O Ca O O Ca O O Ca O O Ca O O Ca O O Ca O O Ca O O Ca O O Ca O O Ca O O Ca O O Ca O O Ca O O Ca O O Ca O O Ca O O Ca O O Ca O O Ca O O Co Pd O O Co Pd O O Co Pd O O Co Pd O O Co Pd O O Co Pd O O Co Pd O O Co Pd O O Co Pd O O Co Pd O O Co Pd O O Co Pd O O Co Pd O O Co Pd O O Co Pd O O Co Pd O O Co Pd O O Co Pd O O Co Pd O O Co Pd O O Co Pd O O Co Pd O O Co Pd O O Co Pd O O Co Pd O", "substrate_atoms": 144, "positions_from_the_learned_potential_A": [[6.54, 13.08, 7.0], [1.63, 1.63, 7.82], [6.55, 13.09, 8.51], [1.62, 1.64, 10.36], [6.54, 0.0, 11.13], [1.64, 1.64, 11.86], [0.0, 0.0, 13.68], [1.64, 1.64, 14.43], [0.0, 0.0, 15.18], [1.64, 1.64, 16.99], [0.0, 0.0, 17.74], [1.64, 1.64, 18.5], [0.0, 0.0, 20.31], [1.65, 1.62, 20.87], [0.02, 0.01, 21.81], [1.59, 1.61, 24.68], [6.46, 13.0, 24.61], [1.34, 2.39, 25.94], [6.54, 3.26, 7.0], [1.63, 4.9, 7.82], [6.55, 3.27, 8.51], [1.62, 4.91, 10.36], [6.54, 3.27, 11.13], [1.64, 4.91, 11.86], [0.0, 3.27, 13.68], [1.64, 4.91, 14.43], [0.0, 3.27, 15.18], [1.64, 4.91, 16.99], [0.0, 3.27, 17.74], [1.64, 4.91, 18.5], [0.0, 3.27, 20.31], [1.64, 4.91, 20.9], [0.1, 3.24, 21.82], [1.52, 4.94, 24.32], [6.38, 3.23, 24.21], [1.97, 5.22, 25.75], [6.54, 6.54, 7.0], [1.63, 8.18, 7.82], [6.55, 6.54, 8.51], [1.62, 8.19, 10.36], [6.54, 6.55, 11.13], [1.64, 8.18, 11.86], [0.0, 6.55, 13.68], [1.64, 8.18, 14.43], [0.0, 6.55, 15.18], [1.64, 8.18, 16.99], [0.0, 6.55, 17.74], [1.64, 8.18, 18.5], [0.0, 6.55, 20.31], [1.66, 8.19, 21.15], [0.03, 6.54, 21.82], [2.08, 8.52, 23.55], [0.02, 6.49, 25.4], [1.54, 8.15, 24.9], [6.54, 9.81, 7.0], [1.63, 11.45, 7.82], [6.55, 9.81, 8.51], [1.62, 11.46, 10.36], [6.54, 9.82, 11.13], [1.64, 11.46, 11.86], [0.0, 9.82, 13.68], [1.64, 11.46, 14.43], [0.0, 9.82, 15.18], [1.64, 11.46, 16.99], [0.0, 9.82, 17.74], [1.64, 11.46, 18.5], [0.0, 9.82, 20.31], [1.67, 11.46, 21.14], [6.49, 9.78, 21.81], [1.51, 11.81, 23.53], [0.16, 9.8, 24.14], [1.64, 11.38, 24.95], [3.27, 13.08, 7.0], [4.91, 1.63, 7.82], [3.27, 13.09, 8.51], [4.9, 1.64, 10.36], [3.26, 0.0, 11.13], [4.91, 1.64, 11.86], [3.27, 0.0, 13.68], [4.91, 1.64, 14.43], [3.27, 0.0, 15.18], [4.91, 1.64, 16.99], [3.27, 0.0, 17.74], [4.91, 1.64, 18.5], [3.27, 0.0, 20.31], [4.89, 1.63, 21.15], [3.29, 0.01, 21.82], [5.0, 1.33, 23.62], [3.26, 13.03, 24.58], [4.86, 1.63, 25.09], [3.27, 3.26, 7.0], [4.91, 4.9, 7.82], [3.27, 3.27, 8.51], [4.9, 4.91, 10.36], [3.26, 3.27, 11.13], [4.91, 4.91, 11.86], [3.27, 3.27, 13.68], [4.91, 4.91, 14.43], [3.27, 3.27, 15.18], [4.91, 4.91, 16.99], [3.27, 3.27, 17.74], [4.91, 4.91, 18.5], [3.27, 3.27, 20.31], [4.91, 4.9, 21.15], [3.19, 3.25, 21.81], [4.57, 4.56, 23.49], [3.21, 3.33, 24.89], [4.95, 4.93, 24.88], [3.27, 6.54, 7.0], [4.91, 8.18, 7.82], [3.27, 6.54, 8.51], [4.9, 8.19, 10.36], [3.26, 6.55, 11.13], [4.91, 8.18, 11.86], [3.27, 6.55, 13.68], [4.91, 8.18, 14.43], [3.27, 6.55, 15.18], [4.91, 8.18, 16.99], [3.27, 6.55, 17.74], [4.91, 8.18, 18.5], [3.27, 6.55, 20.31], [4.91, 8.18, 20.85], [3.31, 6.56, 21.81], [5.02, 8.1, 24.73], [3.26, 6.53, 24.21], [4.21, 7.78, 25.96], [3.27, 9.81, 7.0], [4.91, 11.45, 7.82], [3.27, 9.81, 8.51], [4.9, 11.46, 10.36], [3.26, 9.82, 11.13], [4.91, 11.46, 11.86], [3.27, 9.82, 13.68], [4.91, 11.46, 14.43], [3.27, 9.82, 15.18], [4.91, 11.46, 16.99], [3.27, 9.82, 17.74], [4.91, 11.46, 18.5], [3.27, 9.82, 20.31], [4.91, 11.47, 20.94], [3.38, 9.82, 21.81], [4.84, 11.3, 24.1], [3.33, 9.73, 25.05], [5.09, 11.31, 25.61], [1.53, 7.4, 37.8], [1.75, 5.66, 37.21], [6.44, 8.23, 37.15], [3.41, 6.47, 36.69], [1.35, 5.86, 35.42], [2.95, 6.7, 34.86], [6.22, 6.7, 34.83], [3.23, 4.92, 34.28], [2.46, 6.94, 33.05], [2.75, 5.16, 32.48], [0.79, 7.78, 32.48], [4.35, 6.0, 31.91], [2.26, 5.4, 30.68], [3.86, 6.25, 30.1], [0.57, 6.25, 30.14], [5.45, 7.1, 29.52], [3.38, 6.52, 28.3], [4.98, 7.37, 27.7], [1.69, 7.39, 27.86], [0.04, 8.19, 27.18], [2.84, 10.02, 37.8], [3.06, 8.28, 37.21], [1.21, 10.85, 37.15], [4.72, 9.09, 36.69], [2.66, 8.48, 35.42], [4.26, 9.32, 34.86], [0.99, 9.32, 34.83], [4.54, 7.54, 34.28], [3.77, 9.56, 33.05], [4.06, 7.78, 32.48], [2.1, 10.4, 32.48], [5.66, 8.62, 31.92], [3.56, 8.03, 30.7], [5.16, 8.87, 30.12], [1.87, 8.86, 30.17], [0.2, 9.71, 29.57], [4.67, 9.14, 28.33], [6.31, 9.94, 27.78], [2.96, 9.97, 27.93], [1.33, 10.75, 27.26], [4.15, 12.64, 37.8], [4.37, 10.9, 37.21], [2.52, 0.37, 37.15], [6.03, 11.7, 36.69], [3.97, 11.1, 35.42], [5.57, 11.94, 34.86], [2.29, 11.94, 34.83], [5.85, 10.16, 34.28], [5.08, 12.18, 33.05], [5.37, 10.4, 32.48], [3.41, 13.02, 32.48], [0.43, 11.24, 31.92], [4.87, 10.66, 30.7], [6.47, 11.5, 30.12], [3.2, 11.52, 30.16], [1.52, 12.33, 29.56], [5.99, 11.73, 28.31], [1.1, 12.51, 27.76], [4.28, 12.56, 27.77], [2.62, 0.26, 27.06], [5.46, 2.17, 37.8], [5.67, 0.43, 37.21], [3.82, 2.99, 37.15], [0.79, 1.23, 36.69], [5.28, 0.63, 35.42], [0.33, 1.46, 34.86], [3.6, 1.47, 34.83], [0.62, 12.78, 34.28], [6.39, 1.71, 33.05], [0.14, 13.02, 32.48], [4.72, 2.54, 32.48], [1.73, 0.77, 31.9], [6.18, 0.18, 30.69], [1.23, 1.02, 30.09], [4.49, 1.02, 30.09], [2.82, 1.84, 29.46], [0.73, 1.23, 28.27], [2.31, 2.05, 27.62], [5.57, 2.1, 27.76], [3.92, 2.96, 27.11], [0.22, 4.79, 37.8], [0.44, 3.04, 37.21], [5.13, 5.61, 37.15], [2.1, 3.85, 36.69], [0.04, 3.24, 35.42], [1.64, 4.08, 34.86], [4.91, 4.08, 34.83], [1.93, 2.3, 34.28], [1.15, 4.33, 33.05], [1.45, 2.54, 32.48], [6.03, 5.16, 32.48], [3.04, 3.38, 31.9], [0.95, 2.79, 30.68], [2.55, 3.61, 30.08], [5.81, 3.63, 30.11], [4.14, 4.47, 29.52], [2.06, 3.85, 28.29], [3.69, 4.71, 27.74], [0.38, 4.73, 27.86], [5.29, 5.58, 27.23]], "relaxed_positions_A": [[6.54, 13.08, 7.0], [1.63, 1.63, 7.82], [6.55, 13.09, 8.51], [1.62, 1.64, 10.36], [6.54, 0.0, 11.13], [1.64, 1.64, 11.86], [0.0, 0.0, 13.68], [1.64, 1.64, 14.43], [0.0, 0.0, 15.18], [1.64, 1.64, 16.99], [0.0, 0.0, 17.74], [1.64, 1.64, 18.5], [0.0, 0.0, 20.31], [1.65, 1.61, 20.86], [0.02, 0.03, 21.8], [1.61, 1.6, 24.7], [6.46, 13.0, 24.6], [1.35, 2.4, 25.96], [6.54, 3.26, 7.0], [1.63, 4.9, 7.82], [6.55, 3.27, 8.51], [1.62, 4.91, 10.36], [6.54, 3.27, 11.13], [1.64, 4.91, 11.86], [0.0, 3.27, 13.68], [1.64, 4.91, 14.43], [0.0, 3.27, 15.18], [1.64, 4.91, 16.99], [0.0, 3.27, 17.74], [1.64, 4.91, 18.5], [0.0, 3.27, 20.31], [1.65, 4.91, 20.91], [0.11, 3.26, 21.8], [1.53, 4.93, 24.3], [6.4, 3.23, 24.19], [1.98, 5.24, 25.72], [6.54, 6.54, 7.0], [1.63, 8.18, 7.82], [6.55, 6.54, 8.51], [1.62, 8.19, 10.36], [6.54, 6.55, 11.13], [1.64, 8.18, 11.86], [0.0, 6.55, 13.68], [1.64, 8.18, 14.43], [0.0, 6.55, 15.18], [1.64, 8.18, 16.99], [0.0, 6.55, 17.74], [1.64, 8.18, 18.5], [0.0, 6.55, 20.31], [1.66, 8.2, 21.17], [0.03, 6.55, 21.82], [2.08, 8.56, 23.53], [0.01, 6.49, 25.4], [1.55, 8.13, 24.86], [6.54, 9.81, 7.0], [1.63, 11.45, 7.82], [6.55, 9.81, 8.51], [1.62, 11.46, 10.36], [6.54, 9.82, 11.13], [1.64, 11.46, 11.86], [0.0, 9.82, 13.68], [1.64, 11.46, 14.43], [0.0, 9.82, 15.18], [1.64, 11.46, 16.99], [0.0, 9.82, 17.74], [1.64, 11.46, 18.5], [0.0, 9.82, 20.31], [1.68, 11.46, 21.19], [6.48, 9.79, 21.8], [1.53, 11.83, 23.53], [0.14, 9.79, 24.15], [1.63, 11.37, 24.94], [3.27, 13.08, 7.0], [4.91, 1.63, 7.82], [3.27, 13.09, 8.51], [4.9, 1.64, 10.36], [3.26, 0.0, 11.13], [4.91, 1.64, 11.86], [3.27, 0.0, 13.68], [4.91, 1.64, 14.43], [3.27, 0.0, 15.18], [4.91, 1.64, 16.99], [3.27, 0.0, 17.74], [4.91, 1.64, 18.5], [3.27, 0.0, 20.31], [4.89, 1.64, 21.2], [3.28, 0.02, 21.81], [4.99, 1.32, 23.61], [3.28, 13.01, 24.63], [4.88, 1.64, 25.07], [3.27, 3.26, 7.0], [4.91, 4.9, 7.82], [3.27, 3.27, 8.51], [4.9, 4.91, 10.36], [3.26, 3.27, 11.13], [4.91, 4.91, 11.86], [3.27, 3.27, 13.68], [4.91, 4.91, 14.43], [3.27, 3.27, 15.18], [4.91, 4.91, 16.99], [3.27, 3.27, 17.74], [4.91, 4.91, 18.5], [3.27, 3.27, 20.31], [4.92, 4.9, 21.17], [3.18, 3.25, 21.8], [4.57, 4.53, 23.47], [3.22, 3.33, 24.9], [4.96, 4.94, 24.85], [3.27, 6.54, 7.0], [4.91, 8.18, 7.82], [3.27, 6.54, 8.51], [4.9, 8.19, 10.36], [3.26, 6.55, 11.13], [4.91, 8.18, 11.86], [3.27, 6.55, 13.68], [4.91, 8.18, 14.43], [3.27, 6.55, 15.18], [4.91, 8.18, 16.99], [3.27, 6.55, 17.74], [4.91, 8.18, 18.5], [3.27, 6.55, 20.31], [4.91, 8.18, 20.85], [3.31, 6.57, 21.8], [5.02, 8.1, 24.72], [3.26, 6.52, 24.19], [4.22, 7.75, 25.96], [3.27, 9.81, 7.0], [4.91, 11.45, 7.82], [3.27, 9.81, 8.51], [4.9, 11.46, 10.36], [3.26, 9.82, 11.13], [4.91, 11.46, 11.86], [3.27, 9.82, 13.68], [4.91, 11.46, 14.43], [3.27, 9.82, 15.18], [4.91, 11.46, 16.99], [3.27, 9.82, 17.74], [4.91, 11.46, 18.5], [3.27, 9.82, 20.31], [4.91, 11.48, 20.96], [3.39, 9.84, 21.8], [4.84, 11.28, 24.03], [3.33, 9.72, 25.06], [5.05, 11.33, 25.55], [1.5, 7.42, 37.81], [1.71, 5.68, 37.21], [6.41, 8.24, 37.16], [3.38, 6.48, 36.69], [1.32, 5.88, 35.43], [2.91, 6.71, 34.87], [6.19, 6.72, 34.84], [3.2, 4.93, 34.29], [2.43, 6.96, 33.06], [2.72, 5.18, 32.49], [0.76, 7.79, 32.49], [4.32, 6.01, 31.92], [2.24, 5.41, 30.69], [3.85, 6.25, 30.11], [0.56, 6.26, 30.15], [5.44, 7.1, 29.53], [3.37, 6.51, 28.32], [4.98, 7.37, 27.7], [1.68, 7.38, 27.87], [0.03, 8.2, 27.17], [2.81, 10.04, 37.81], [3.02, 8.29, 37.21], [1.17, 10.86, 37.16], [4.69, 9.1, 36.69], [2.63, 8.49, 35.43], [4.22, 9.33, 34.87], [0.95, 9.34, 34.84], [4.51, 7.55, 34.29], [3.74, 9.58, 33.06], [4.03, 7.79, 32.49], [2.06, 10.41, 32.49], [5.63, 8.63, 31.93], [3.55, 8.03, 30.7], [5.15, 8.87, 30.12], [1.86, 8.86, 30.17], [0.19, 9.71, 29.58], [4.68, 9.13, 28.34], [6.3, 9.95, 27.79], [2.95, 9.96, 27.93], [1.32, 10.75, 27.26], [4.12, 12.65, 37.81], [4.33, 10.91, 37.21], [2.48, 0.39, 37.16], [6.0, 11.72, 36.69], [3.93, 11.11, 35.43], [5.53, 11.95, 34.87], [2.26, 11.95, 34.84], [5.82, 10.17, 34.29], [5.05, 12.19, 33.06], [5.34, 10.41, 32.49], [3.37, 13.03, 32.49], [0.39, 11.25, 31.93], [4.85, 10.66, 30.7], [6.45, 11.5, 30.13], [3.18, 11.52, 30.16], [1.5, 12.33, 29.57], [5.98, 11.73, 28.34], [1.08, 12.51, 27.78], [4.28, 12.57, 27.81], [2.61, 0.25, 27.08], [5.43, 2.18, 37.81], [5.64, 0.44, 37.21], [3.79, 3.0, 37.16], [0.76, 1.24, 36.69], [5.24, 0.64, 35.43], [0.29, 1.48, 34.87], [3.57, 1.48, 34.84], [0.58, 12.79, 34.29], [6.36, 1.72, 33.06], [0.1, 13.03, 32.49], [4.68, 2.56, 32.49], [1.7, 0.78, 31.92], [6.15, 0.19, 30.7], [1.21, 1.02, 30.1], [4.47, 1.02, 30.11], [2.81, 1.84, 29.48], [0.71, 1.22, 28.3], [2.3, 2.05, 27.63], [5.55, 2.08, 27.79], [3.91, 2.96, 27.12], [0.19, 4.8, 37.81], [0.4, 3.06, 37.21], [5.1, 5.62, 37.16], [2.07, 3.86, 36.69], [0.01, 3.26, 35.43], [1.6, 4.09, 34.87], [4.88, 4.1, 34.84], [1.89, 2.32, 34.29], [1.12, 4.34, 33.06], [1.41, 2.56, 32.49], [5.99, 5.17, 32.49], [3.01, 3.39, 31.92], [0.93, 2.8, 30.68], [2.53, 3.62, 30.09], [5.79, 3.63, 30.11], [4.13, 4.47, 29.53], [2.05, 3.85, 28.3], [3.67, 4.71, 27.74], [0.37, 4.73, 27.89], [5.28, 5.57, 27.21]], "largest_force_eV_per_A": 0.023}, "notes_on_the_results": {"known_limit": "Against measurements of liquid metals on crystals with a gap, this method's works of separation did worse than predicting no change. They are those of ideal, clean faces, and can be many times the measured ones, above all on diamond, SiC and nitrides. Our DFT code often warns that a k-mesh, which is shifted off Γ, lacks the crystal's symmetry. For 107 bulk crystals with that warning, the HSE06 gaps were within 0.1 eV of VASP's. Its effect on the slabs is untested. "}, "run_times": ["structure search with the learned potential PET-MAD and D3 (244 atoms): 727 s on 16 vCPUs (AMD EPYC).", "r²SCAN+rVV10 potentials and edges of a bulk crystal in our DFT code (3 atoms): 4 s on 16 vCPUs (AMD EPYC).", "HSE06 band edges of a bulk crystal in our DFT code (3 atoms): 6 s on 16 vCPUs (AMD EPYC).", "r²SCAN+rVV10 relaxation of a slab in our DFT code, 3 runs (100 to 244 atoms): 112 to 1,710 s each on 16 vCPUs (Intel Xeon).", "r²SCAN+rVV10 single point of a slab in our DFT code (244 atoms): 1,388 s on 60 vCPUs (Intel Xeon).", "r²SCAN+rVV10 single point of a slab in our DFT code, 2 runs (100 to 144 atoms): 215 to 307 s each on 16 vCPUs (Intel Xeon)."]}